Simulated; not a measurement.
{"material": "amorphous Ge₂₃S₄₄.₇Te₃₂.₃", "family": "chalcogenide glasses", "design": {"Ge": 23, "As": 0, "Sb": 0, "Si": 0, "Ga": 0, "chalcogens": {"S": 58, "Te": 42}}, "nominal_atomic_percent": {"Ge": 23, "S": 44.66, "Te": 32.34}, "method": "One small cell of this glass, which a learned potential quenched from the melt. r²SCAN-D3 in the DFT code relaxed the atoms without spin, in a cell whose volume the potential had set, and HSE06 was run on the result. A gap lies between a cell's highest filled and lowest empty levels at Γ. The gap without tail states leaves about four orbitals per hundred atoms out of each band. The formation energy is from the elements' crystals, with no correction. The quench is many orders of magnitude faster than any real melt's, and the glass has no hydrogen or pores, so a deposited film may be denser or lighter. This composition may crystallise or unmix when it is really melted. In tests r²SCAN-D3 lowered the potential's resting cells by 20 to 75 meV/atom, so the potential's structures are approximate.", "check_against_measurements": "None of these values has been checked against measurements.", "atoms_in_the_cell": {"Ge": 18, "S": 36, "Te": 26}, "shows_crystalline_order": false, "formation_energy_ev_per_atom": -0.123, "r2scan_gap_ev": 0.916, "r2scan_gap_without_tail_states_ev": 1.427, "hse06_gap_ev": 1.343, "hse06_gap_without_tail_states_ev": 1.885, "relaxation": {"converged": true, "steps": 21, "energy_change_ev": -3.572, "largest_force_left_ev_per_angstrom": 0.056}, "structure_from_the_learned_potential": {"cubic_cell_side_angstrom": 13.656, "positions_angstrom": {"Ge": [[4.082, 11.997, 4.911], [1.178, 13.436, 5.868], [3.884, 1.877, 5.139], [3.017, 4.974, 6.837], [12.601, 5.002, 12.62], [8.31, 5.668, 4.631], [8.416, 4.485, 9.898], [9.119, 4.165, 12.242], [5.351, 10.575, 2.652], [5.666, 3.985, 11.857], [2.702, 5.297, 10.484], [10.946, 7.508, 6.036], [5.495, 4.827, 4.451], [0.014, 3.829, 9.513], [12.51, 11.723, 10.793], [12.608, 9.339, 8.382], [13.498, 5.978, 8.006], [9.925, 0.605, 11.288]], "S": [[4.518, 2.121, 12.34], [8.866, 12.488, 12.047], [0.751, 1.111, 0.313], [11.249, 5.924, 7.569], [2.122, 3.202, 10.061], [7.205, 4.449, 13.402], [11.15, 9.619, 6.717], [13.431, 11.376, 8.78], [9.781, 2.12, 12.944], [6.948, 7.357, 11.107], [9.719, 3.172, 8.593], [1.913, 1.228, 4.326], [1.577, 3.011, 0.339], [6.278, 3.779, 9.715], [6.776, 5.96, 3.029], [3.506, 6.28, 8.617], [10.523, 5.832, 12.923], [8.762, 7.639, 5.558], [5.208, 0.14, 5.616], [0.626, 8.102, 7.606], [3.581, 11.974, 2.719], [5.505, 10.27, 4.865], [12.124, 0.253, 10.929], [4.686, 3.034, 3.4], [5.01, 8.629, 1.66], [2.346, 11.567, 6.226], [1.019, 8.913, 1.703], [0.864, 4.791, 6.301], [3.996, 2.976, 7.091], [12.441, 3.24, 11.309], [4.158, 5.608, 12.134], [1.15, 0.824, 7.841], [11.758, 8.403, 10.209], [7.043, 4.436, 6.03], [3.852, 6.154, 5.127], [12.837, 12.718, 5.175]], "Te": [[6.522, 11.629, 8.561], [3.095, 10.087, 9.997], [12.279, 6.821, 3.916], [7.528, 11.675, 1.741], [10.874, 10.171, 1.524], [12.465, 12.338, 0.985], [10.324, 0.406, 2.483], [10.391, 10.309, 11.11], [0.79, 11.116, 12.543], [4.305, 12.604, 10.018], [4.481, 9.55, 13.112], [8.704, 1.03, 9.006], [8.417, 7.02, 9.253], [13.475, 4.349, 1.326], [12.715, 2.003, 7.821], [10.344, 4.361, 3.721], [6.29, 0.466, 1.468], [2.067, 13.572, 12.219], [0.667, 6.651, 11.475], [12.655, 8.308, 0.471], [11.868, 1.213, 4.632], [6.382, 0.488, 12.3], [5.075, 9.314, 8.197], [8.336, 2.3, 3.125], [7.093, 9.595, 12.075], [0.612, 8.821, 4.063]]}}, "structure_relaxed_by_dft": {"cubic_cell_side_angstrom": 13.656, "positions_angstrom": {"Ge": [[3.886, 12.033, 4.616], [1.054, 13.518, 5.979], [3.79, 1.903, 5.117], [3.129, 4.924, 6.97], [12.566, 4.927, 12.583], [8.458, 5.409, 4.668], [8.537, 4.547, 9.947], [9.193, 4.057, 12.271], [4.969, 10.394, 2.376], [5.701, 3.948, 11.867], [2.596, 5.249, 10.788], [11.097, 7.432, 5.936], [5.588, 4.801, 4.629], [0.02, 3.905, 9.368], [12.421, 11.641, 11.02], [12.564, 9.155, 8.563], [13.632, 5.874, 7.843], [10.037, 0.57, 11.246]], "S": [[4.555, 2.066, 12.23], [8.931, 12.513, 12.052], [1.866, 1.003, 0.87], [11.43, 5.843, 7.498], [1.93, 3.194, 10.305], [7.265, 4.417, 13.381], [11.314, 9.507, 6.738], [13.333, 11.197, 8.993], [9.929, 2.058, 12.927], [6.282, 7.688, 10.07], [9.636, 3.313, 8.389], [1.748, 1.33, 4.436], [1.826, 3.011, 0.698], [6.392, 3.985, 9.748], [6.838, 5.897, 3.168], [3.436, 6.108, 8.852], [10.507, 5.688, 13.156], [8.9, 7.398, 5.585], [5.147, 0.13, 5.254], [0.731, 7.972, 7.987], [3.319, 11.954, 2.463], [5.216, 10.261, 4.65], [12.235, 0.204, 11.101], [4.456, 3.254, 3.48], [4.537, 8.584, 1.306], [2.228, 11.624, 6.042], [0.92, 8.428, 1.513], [1.062, 4.856, 6.157], [4.065, 2.888, 7.116], [12.049, 3.63, 10.851], [4.176, 5.525, 12.315], [1.278, 0.7, 8.037], [11.589, 8.291, 10.325], [7.189, 4.11, 6.01], [4.224, 6.278, 5.574], [12.585, 13.035, 5.632]], "Te": [[7.132, 11.217, 8.234], [3.298, 11.191, 9.948], [12.541, 6.882, 3.883], [7.218, 11.458, 1.465], [11.14, 10.358, 2.13], [12.026, 12.908, 1.342], [10.063, 0.07, 3.267], [10.157, 10.351, 11.118], [0.556, 11.282, 12.966], [5.093, 13.046, 9.241], [4.051, 9.853, 12.569], [8.828, 1.127, 8.996], [8.71, 7.2, 9.75], [13.223, 3.784, 1.146], [12.802, 1.834, 7.988], [10.481, 4.238, 3.63], [6.326, 0.378, 1.363], [2.081, 13.533, 12.312], [0.614, 6.736, 11.615], [12.314, 8.827, 0.303], [11.631, 1.692, 5.1], [6.257, 0.324, 12.114], [5.748, 9.053, 7.813], [8.433, 2.14, 2.508], [6.628, 9.385, 11.825], [0.638, 9.074, 3.746]]}}, "run_times": ["a learned potential's quench at 0.5 K/ps in LAMMPS, 4 melts to a run, 4 runs (399 to 401 atoms): 4,483 to 4,717 s each on 4 vCPUs (Intel Xeon).", "a learned potential's quench of 6 small cells in LAMMPS (80 atoms): 160 s on 4 vCPUs (Intel Xeon).", "r²SCAN-D3 relaxation, 6 runs (80 to 81 atoms): 88 to 497 s each on 16 vCPUs (AMD EPYC, Intel Xeon).", "r²SCAN-D3 single point, 6 runs (80 to 81 atoms): 9 to 41 s each on 16 vCPUs (AMD EPYC, Intel Xeon).", "HSE06 single point, 6 runs (80 to 81 atoms): 25 to 90 s each on 16 vCPUs (AMD EPYC, Intel Xeon)."]}